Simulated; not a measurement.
{"subject": "a clean grain boundary", "material": "Ge (diamond)", "boundary": "Σ11 (113)[1-10] symmetric tilt boundary", "method": "Plane-wave PAW DFT in our DFT code, at 0 K, without vibrations or spin–orbit coupling. The cell is a periodic bicrystal of 72 atoms, with two equivalent boundaries about 16 Å apart. r²SCAN relaxed its atoms (to 0.01 eV/Å, from a shaken start in place of the program's test for saddles) and its third vector, with the other two held at r²SCAN's bulk lattice. The boundary's energy is the bicrystal's excess over the perfect crystal, on the same k-points in the plane. The work of separation is the energy to part one boundary into two faces in the same repeat, so it has no plastic work and no larger reconstruction. The faces are as the cut leaves them, and may keep part of the boundary. r²SCAN relaxed the faces on a coarser mesh, and their energy is on the bicrystal's. The values in HSE06 and PBEsol are single points on r²SCAN's structures, scaled evenly to each method's own bulk volume. The bicrystal's mesh has 8 k-points (6 in HSE06), a Gaussian smearing of 0.01 eV is extrapolated to none, and the smooth cutoff's middle is 450 eV in r²SCAN, 300 eV in HSE06 and 450 eV in PBEsol. The search for lower electronic states was on for these energies.", "search": "Potentials only proposed the structures. 4,949 trials, many with annealing, varied the grains' slide and the boundary's number of atoms, in repeats of up to 3 coincidence cells. Most ran on Tersoff's and Kumagai's potentials for silicon, scaled to this lattice, and the learned potential PET-MAD ranked the best. The first two searches, which were independent, ended on the same energy. r²SCAN relaxed 2 candidates, and this is the lowest that ended soundly, or the simplest within 0.003 J/m² plus 0.7% of it. The cut is the weakest that the potential found among 44 flat and wavy ones, with the two weakest compared in r²SCAN.", "lab_check": "Our energies of semiconductors' boundaries have no lab check, as we found no usable measurement in Si or Ge.", "our_tests": "These are of samples from all our crystals. Of 62 boundaries searched again, about three times as long and from other seeds, 4 fell by 3 to 5% in energy and no other by over 1%. In 30, grains 1.7 times as thick changed the energy by 1.3% on average (at most 6.5%), and the excess volume by 0.03 Å (10% of its mean). Relaxing 13 again, with no symmetry and the program's own tolerances and test for saddles, left 12 within 0.5%, while one grain of the other transformed. On six, VASP's r²SCAN was within 3% of our DFT code's in the work of separation, and in the energy within 4%, or 0.003 J/m² for a twin of 0.02.", "doubts": ["Its work of separation is an upper bound, as a larger repeat or a further search may find a weaker cut."], "geometry": {"relation": "The upper grain is the lower one turned by 180° about the boundary's normal.", "disorientation_deg": 50.5, "lower_grain's_directions": {"x": "[1-10]", "y": "[33-2]"}, "r²SCAN_lattice_constants_A": [5.677, 5.677, 5.677], "in_series": ["symmetric tilt about [1-10], at 50.5° (the tilt angle, which is 0° on (001))", "symmetric tilt about [11-2], at 63.0° (the tilt angle, which is 0° on (1-10))", "the misorientation of the (113) twin, on other planes through [1-10], at 0.0° (the plane's inclination to (113))"]}, "boundary_energy_J_m2": {"r²SCAN": 0.406, "HSE06": 0.378, "PBEsol": 0.345}, "work_of_separation_J_m2": {"r²SCAN": 2.06, "HSE06": 2.04, "PBEsol": 1.89}, "agreement": "The methods agree on the sign of the boundary's energy, and span 15% of r²SCAN's value. The methods agree on the sign of the work of separation, and span 8% of r²SCAN's value.", "r²SCAN_form": {"about": "A bond joins atoms within 3.07 Å. An atom is disturbed if its nearest shells, of twelve or more atoms, lie, as a root mean square, over a tenth of the shortest bond from their places in either grain. A hole's radius is the distance from its middle to the nearest nucleus. Counts are for one boundary.", "excess_volume_A3_per_A2": 0.55, "repeat_in_coincidence_cells": 2, "repeat's_area_A2": 53.4, "the_boundary's_plane_is": "a mirror", "disturbed_atoms_per_nm2": 44.9, "net_bonds_missing_per_nm2": 0.0, "bonds_cut_in_separation_per_nm2": 7.5, "shortest_distances_A": {"bicrystal": {"Ge–Ge": 2.42}, "bulk": {"Ge–Ge": 2.46}}, "roomiest_hole's_radius_A": {"bicrystal": 3.23, "bulk": 2.46}}, "r²SCAN_sites": {"about": "The 12 most disturbed of the boundary's unlike sites, and then the bulk's.", "columns": ["element", "height_over_the_boundary_A", "in_each_repeat", "bonds", "shortest_bond_A", "mean_bond_A", "voronoi_volume_A3", "bader_charge_e"], "rows": [["Ge", 0.0, 1, 4, 2.46, 2.48, 24.6, -0.01], ["Ge", 0.0, 1, 4, 2.45, 2.47, 24.7, -0.01], ["Ge", 0.0, 1, 4, 2.5, 2.53, 25.9, 0.05], ["Ge", 0.0, 1, 4, 2.48, 2.49, 24.2, -0.02], ["Ge", 1.93, 2, 4, 2.46, 2.49, 24.6, -0.01], ["Ge", 1.9, 2, 4, 2.45, 2.5, 24.8, 0.0], ["Ge", 2.1, 2, 4, 2.47, 2.51, 25.7, 0.01], ["Ge", 2.12, 2, 4, 2.47, 2.48, 25.0, 0.0], ["Ge", 3.93, 2, 4, 2.46, 2.47, 23.8, -0.01], ["Ge", 3.94, 2, 4, 2.43, 2.45, 23.3, -0.02], ["Ge", 3.4, 2, 4, 2.47, 2.49, 23.7, 0.02], ["Ge", 3.47, 2, 4, 2.45, 2.47, 22.5, -0.01], ["Ge", "bulk", null, 4, 2.46, 2.46, 22.9, 0.0]]}, "band_edges_eV": {"about": "The bicrystal's levels are of its sampled k-points alone, which can miss their extremes by tenths of an eV, and a level within about 0.05 eV of an edge can't be told from it. The grains' edges are the perfect crystal's, aligned by the potentials at the atoms in their middles, and where the grains differ, the edge nearer to midgap is taken, and their offset alone narrows the cell's gap. A level beyond its edge, or a gap wider than the crystal's, comes from that sampling or the thin grains, and means only that no level was found in the gap there.", "r²SCAN": {"gap": 0.46, "the_perfect_crystal's_gap": 0.35, "highest_filled_level_over_the_valence_edge": -0.14, "lowest_empty_level_over_the_conduction_edge": -0.03}, "HSE06": {"gap": 0.76, "the_perfect_crystal's_gap": 0.71, "highest_filled_level_over_the_valence_edge": -0.14, "lowest_empty_level_over_the_conduction_edge": -0.09}}, "r²SCAN_other_forms": [{"repeat_in_coincidence_cells": 2, "boundary_energy_J_m2": 0.411, "excess_volume_A3_per_A2": 0.51}], "r²SCAN_structure": {"about": "The relaxed bicrystal, in Cartesian Å. One boundary lies at z = 15.95, and the other at about 0.", "cell": [[8.028, 0.0, 0.0], [2.007, 6.656, 0.0], [0.0, 0.0, 31.909]], "atoms": ["Ge 2.04 4.78 0.00", "Ge 8.15 3.21 0.00", "Ge 6.00 4.53 0.00", "Ge 3.91 3.16 0.00", "Ge 3.30 1.74 1.90", "Ge 0.73 1.81 1.93", "Ge 5.95 5.97 2.10", "Ge 2.06 6.08 2.12", "Ge 8.03 5.51 3.40", "Ge 3.99 5.35 3.47", "Ge 8.10 3.08 3.93", "Ge 3.95 2.94 3.94", "Ge 6.04 2.40 5.13", "Ge 2.01 2.44 5.31", "Ge 4.00 6.65 5.60", "Ge 8.04 6.65 5.60", "Ge 6.01 6.06 6.89", "Ge 2.01 6.04 6.91", "Ge 6.00 3.63 7.28", "Ge 2.03 3.64 7.41", "Ge 8.00 3.02 8.55", "Ge 4.04 3.03 8.68", "Ge 8.02 0.62 9.05", "Ge 4.02 0.59 9.06", "Ge 2.00 0.01 10.36", "Ge 6.03 0.01 10.36", "Ge 8.03 4.22 10.64", "Ge 4.00 4.25 10.82", "Ge 6.08 3.71 12.01", "Ge 1.93 3.58 12.02", "Ge 6.04 1.31 12.48", "Ge 2.01 1.14 12.55", "Ge 7.98 0.57 13.83", "Ge 4.09 0.68 13.86", "Ge 9.31 4.85 14.03", "Ge 6.74 4.92 14.06", "Ge 1.89 3.45 15.95", "Ge 4.03 2.12 15.95", "Ge 6.12 3.50 15.95", "Ge 8.00 1.87 15.95", "Ge 6.74 4.92 17.85", "Ge 9.31 4.85 17.88", "Ge 4.09 0.68 18.05", "Ge 7.98 0.57 18.08", "Ge 2.01 1.14 19.36", "Ge 6.04 1.31 19.42", "Ge 1.93 3.58 19.88", "Ge 6.08 3.71 19.90", "Ge 4.00 4.25 21.08", "Ge 8.03 4.22 21.26", "Ge 6.03 0.01 21.55", "Ge 2.00 0.01 21.55", "Ge 4.02 0.59 22.85", "Ge 8.02 0.62 22.86", "Ge 4.04 3.03 23.23", "Ge 8.00 3.02 23.36", "Ge 2.03 3.64 24.50", "Ge 6.00 3.63 24.63", "Ge 2.01 6.04 25.00", "Ge 6.01 6.06 25.02", "Ge 8.04 6.65 26.31", "Ge 4.00 6.65 26.31", "Ge 2.01 2.44 26.60", "Ge 6.04 2.40 26.78", "Ge 3.95 2.94 27.97", "Ge 8.10 3.08 27.98", "Ge 3.99 5.35 28.44", "Ge 8.03 5.51 28.51", "Ge 2.06 6.08 29.78", "Ge 5.95 5.97 29.81", "Ge 0.73 1.81 29.98", "Ge 3.30 1.74 30.01"]}, "run_times": ["search for the boundary's low forms, on Tersoff's potential for silicon (in LAMMPS) and the learned potential PET-MAD, 2 runs: 734 to 1,023 s each on 16 vCPUs (AMD EPYC).", "search for the boundary's low forms, on Kumagai's potential for silicon (in LAMMPS) and the learned potential PET-MAD, 2 runs: 754 to 979 s each on 16 vCPUs (AMD EPYC).", "r²SCAN relaxation of the bulk, in our DFT code (2 atoms): 6 s on 16 vCPUs (AMD EPYC).", "r²SCAN relaxation of one form of the boundary, with single points of it and of the perfect crystal, in our DFT code, 2 runs (72 atoms): 60 to 75 s each on 16 vCPUs (AMD EPYC).", "r²SCAN single points of the bicrystal and the perfect crystal, in our DFT code, 2 runs (72 atoms): 91 to 128 s each on 16 vCPUs (AMD EPYC).", "search for the weakest cut, on the learned potential PET-MAD (72 atoms): 45 s on 16 vCPUs (Intel Xeon).", "r²SCAN relaxation and single point of the cleaved cell, in our DFT code, 2 runs (72 atoms): 276 to 573 s each on 16 vCPUs (AMD EPYC).", "HSE06 relaxation of the bulk, in our DFT code (2 atoms): 26 s on 16 vCPUs (AMD EPYC).", "HSE06 single points of the bicrystal and the perfect crystal, in our DFT code (72 atoms): 32 s on one H200.", "HSE06 single point of the cleaved cell, in our DFT code (72 atoms): 30 s on one H200.", "PBEsol relaxation of the bulk, in our DFT code (2 atoms): 5 s on 16 vCPUs (AMD EPYC).", "PBEsol single points of the bicrystal and the perfect crystal, in our DFT code (72 atoms): 74 s on 16 vCPUs (AMD EPYC).", "PBEsol single point of the cleaved cell, in our DFT code (72 atoms): 170 s on 16 vCPUs (AMD EPYC)."]}